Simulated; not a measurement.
{"material": "R-3m B₆P(10-11) on P4₂/mnm PbO₂(100)", "family": "junctions of semiconductors and insulators", "design": {"substrate": "PbO2", "film": "B6P", "fit": 1}, "method": "Our DFT code. r²SCAN+rVV10 with PAW at 480 eV and a dipole correction, on two stoichiometric slabs that meet at one interface, in vacuum. A metal's slab is about 12 Å thick, and another's about 18 to 22 Å, or less in the densest crystals. The learned potential PET-MAD, with D3, thins the strained film, relaxes each slab's far face, and searches the placings of a few stored endings. It moves a magnetic metal, and some other magnets, only as a whole, and those thin as a usual metal does. For up to three pairs of endings, DFT then relaxes up to 6 Å on each side of the interface, with the rest of the film rigid, and the same atoms of each slab alone. The values are those of the pair with the highest work of separation less the cost of its two cuts, which is the potential's less what the bare slabs gain in DFT. Band edges are the unstrained bulk crystals' in HSE06, plus spin–orbit shifts from r²SCAN in VASP where an element is as heavy as Cu (in a magnet, only with Se, Br, Te or I). They are lined up by the atoms' potentials in each slab's middle, and followed to the interface along any field there. Where a metal's carriers enter r²SCAN's own bands, they are read just behind the relaxed atoms. The crystals were relaxed once beforehand in VASP's r²SCAN+rVV10, and PET-MAD ranked their faces.", "check_against_measurements": {"summary": "The valence offsets were compared with published measurements on 103 pairs, whatever face was measured, and the conduction offsets on 40, many of them derived from measured gaps. They were 0.91 and 0.93 eV off (root mean square). Half of the valence offsets were within 0.38 eV, but 19 missed by over 1 eV, and the worst by 3.9 eV. Sorted afterwards, those with a face that is said to be made neutral by a partly filled plane, or with a warning of a field, did no better than predicting no change, and those with a gap of over 6 eV were about 1.2 eV off. The work and the dipole are unchecked. About a fifth of the library was added after this comparison: most of its magnets, ordered alloys and semimetals, every crystal of over 24 atoms, and those with Pr, Nd or a noble gas.", "properties": {"valence offset": {"bar": "missed, with a mean error in a change of 0.92 eV, against a bar of 0.35 and 1.76 for predicting no change", "least_change_taken_as_resolved": "0.95 eV"}, "conduction offset": {"bar": "missed, with a mean error in a change of 0.70 eV, against a bar of 0.35 and 1.42 for predicting no change", "least_change_taken_as_resolved": "0.95 eV"}}}, "no_result": "PbO₂ has no gap in HSE06 with spin–orbit coupling.", "run_times": ["r²SCAN+rVV10 potentials and edges of a bulk crystal in our DFT code, 2 runs (6 to 14 atoms): 3 to 19 s each on 16 vCPUs (AMD EPYC, Intel Xeon).", "HSE06 band edges of a bulk crystal in our DFT code, 2 runs (6 to 14 atoms): 8 to 9 s each on 16 vCPUs (AMD EPYC).", "structure search with the learned potential PET-MAD and D3 (193 atoms): 452 s on 16 vCPUs (AMD EPYC)."]}